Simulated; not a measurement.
{"property": "how strain changes a point defect's energies", "host": "silicon", "formula": "Si", "defect": "an interstitial H paired with an interstitial N", "symbol": "H_i–N_i", "method": "Plane-wave PAW DFT, in a supercell of 256 sites with one k-point away from Γ, Gaussian smearing of 0.01 eV and no symmetry, at 0 K and without vibrations, dispersion or spin–orbit coupling. Each charge starts from its own lowest site, structure and spin, which a search of many sites, rebonded shapes and random moves had found in r²SCAN and HSE06, without strain and with an older build. HSE06 relaxed the atoms to 0.005 eV/Å without strain, and to 0.01 at each strain of the series. DD-r²SCAN and r²SCAN each moved the atoms again, without strain. Each method has its own lattice and elastic constants, and its cutoff's middle is 510 eV in HSE06, 570 eV in DD-r²SCAN and 570 eV in r²SCAN. DD-r²SCAN is a dielectric-dependent global hybrid on r²SCAN, whose 8.5% of exact exchange is the inverse of r²SCAN's optical permittivity. G₀W₀ gives only the slope of the host's gap, on r²SCAN's orbitals and lattice and among 6×6×6 k-points, and warned that its gap or screening isn't converged. Each relaxed cell was searched for lower electronic states. A strained one starts from the unstrained structure and magnetic order, so another form may come lower under strain. Dipoles come from the stress less the perfect supercell's, averaged over the defect's own symmetry.", "known_error": "Against measurements, and as a share of their mean size, HSE06 missed the volumes of 12 dopants in Si, Ge, GaAs and diamond by 20% on average, the pressure shifts of 16 levels in Si, Ge, GaAs and InP by 19%, and the traceless dipoles of 6 defects in Si and diamond by 26%, with every clear sign right. Most of those levels' shifts are largely the band's own. No other host was checked, and so no oxide or nitride.", "definitions": "Strain and stress are positive in tension. The conventional cell's a lies along x and its b in the plane of x and y, and tensors are listed as xx, yy, zz, yz, xz and xy. The elastic dipole is minus the formation energy's slope in the strain, with the atoms' chemical potentials fixed. The relaxation volume is that energy's slope in the pressure, where 1 Å³ is 6.24 meV/GPa. It's the crystal's change of volume at a fixed number of sites. An atom's listed neighbours are only its nearest, and may leave out bonds that are over about a tenth longer. Under biaxial strain the crystal is a film on the named plane with a free face, and under uniaxial stress a bar along the named direction with free sides, both by linear elasticity. Slopes are for the printed orientation under each equivalent plane or direction. The series takes at each sign the one that lowers the energy most, as if the defect could turn.", "notes": ["At a biaxial strain of -2% in HSE06, the charge 0 may have changed its form, as an atom moved 0.76 Å.", "At a biaxial strain of -1% in HSE06, the charge 0 may have changed its form, as an atom moved 0.36 Å."], "host_crystal": {"space_group": "Fd-3m", "a_b_c_Å": {"HSE06": [5.439, 5.439, 5.439], "DD-r²SCAN": [5.438, 5.438, 5.438], "r²SCAN": [5.444, 5.444, 5.444]}, "volume_per_atom_Å3": {"HSE06": 20.11, "DD-r²SCAN": 20.1, "r²SCAN": 20.17}, "bulk_modulus_GPa": {"HSE06": 98, "DD-r²SCAN": 99, "r²SCAN": 97}, "elastic_constants_in_HSE06_GPa": {"C11": 169, "C12": 63, "C44": 81}, "band_gap_eV": {"HSE06": 1.14, "DD-r²SCAN": 1.13, "r²SCAN": 0.77}, "gap_under_pressure_meV_per_GPa": {"HSE06": -17.8, "DD-r²SCAN": -17.0, "r²SCAN": -17.7, "G₀W₀": -15.4}}, "states": [{"charge": 0, "net_spin_μB": 0, "structure_in_HSE06": {"point_group_within_0.04_Å": "2", "in_words": "One N lies between the sites, with 1 H at 1.01 Å and 2 Si at 1.70 Å. One H lies between the sites, with 1 N at 1.01 Å. The host's other largest moves are Si by 0.45 Å and Si by 0.45 Å.", "nearest_atoms_Å": ["N 0.36 0.36 0.00", "H -0.36 -0.36 0.00", "Si -0.21 1.66 0.94", "Si 1.66 -0.21 -0.94"]}, "elastic_dipole_eV": {"HSE06": [8.6, 8.6, 8.3, 5.4, -5.4, -5.8], "DD-r²SCAN": [8.7, 8.7, 8.4, 5.6, -5.6, -6.0], "r²SCAN": [8.5, 8.5, 8.2, 5.5, -5.5, -5.9]}, "relaxation_volume_Å3": {"HSE06": 13.8, "DD-r²SCAN": 13.9, "r²SCAN": 14.0}, "slopes_of_the_formation_energy": {"meV_per_%_of_biaxial_strain": {"(0 0 1)": {"HSE06": -110, "DD-r²SCAN": -112, "r²SCAN": -110}, "(0 1 0), (1 0 0)": {"HSE06": -105, "DD-r²SCAN": -107, "r²SCAN": -105}}, "meV_per_%_of_strain_under_uniaxial_stress": {"[1 1 0]": {"HSE06": 11, "DD-r²SCAN": 11, "r²SCAN": 11}, "[1 -1 0]": {"HSE06": -113, "DD-r²SCAN": -116, "r²SCAN": -114}, "[1 0 -1], [0 1 1]": {"HSE06": -107, "DD-r²SCAN": -110, "r²SCAN": -108}, "[1 0 1], [0 1 -1]": {"HSE06": 9, "DD-r²SCAN": 9, "r²SCAN": 9}}}}], "agreement_of_the_methods": "Each of the defect's volumes and slopes has 3 methods. Of the 7 that aren't close to zero, they agree on every sign, and their range is a median 2% of the largest size.", "series_in_HSE06": {"hydrostatic_pressure": {"volume_change_%": [-1.5, 0.0, 1.5], "pressure_GPa": [1.52, 0.0, -1.42], "band_gap_eV": [1.109, 1.136, 1.162], "charge_0": {"change_in_formation_energy_meV": [128, 0, -126], "mean_distance_from_N_to_its_1_nearest_H_Å": [1.014, 1.014, 1.015], "mean_distance_from_H_to_its_1_nearest_N_Å": [1.014, 1.014, 1.015]}}, "biaxial_strain_on_(0 0 1)_unless_another_is_named": {"strain_%": [-2.0, -1.0, 0.0, 1.0, 2.0], "stress_GPa": [-3.92, -1.9, 0.0, 1.8, 3.49], "volume_change_per_unit_strain": 1.26, "band_gap_eV": [0.89, 1.015, 1.136, 0.965, 0.8], "charge_0": {"plane": ["(0 1 0)", "(0 1 0)", null, "(0 0 1)", "(0 0 1)"], "change_in_formation_energy_meV": [206, 104, 0, -109, -217], "mean_distance_from_N_to_its_1_nearest_H_Å": [1.013, 1.014, 1.014, 1.014, 1.015], "mean_distance_from_H_to_its_1_nearest_N_Å": [1.013, 1.014, 1.014, 1.014, 1.015]}}, "uniaxial_stress_along_[1 1 0]_unless_another_is_named": {"strain_%": [-1.0, 0.0, 1.0], "stress_GPa": [-1.76, 0.0, 1.7], "volume_change_per_unit_strain": 0.59, "band_gap_eV": [1.027, 1.136, 1.048], "charge_0": {"direction": ["[1 1 0]", null, "[1 -1 0]"], "change_in_formation_energy_meV": [-11, 0, -113], "mean_distance_from_N_to_its_1_nearest_H_Å": [1.015, 1.014, 1.015], "mean_distance_from_H_to_its_1_nearest_N_Å": [1.015, 1.014, 1.015]}}}, "run_times": ["HSE06 relaxation and search for lower states of the perfect supercell, in the DFT code (256 atoms): 48 s on one H200.", "HSE06 relaxation and search for lower states, in the DFT code (258 atoms): 61 s on one H200.", "HSE06 relaxations and searches for lower states under strain of the perfect supercell, in the DFT code, 5 runs (256 atoms): 83 to 147 s each on one H200.", "HSE06 relaxations and searches for lower states under strain, in the DFT code (258 atoms): 386 s on one H200.", "DD-r²SCAN relaxation and search for lower states of the perfect supercell, in the DFT code (256 atoms): 62 s on one H200.", "DD-r²SCAN relaxation and search for lower states, in the DFT code (258 atoms): 82 s on one H200.", "r²SCAN relaxation and search for lower states of the perfect supercell, in the DFT code (256 atoms): 229 s on 16 vCPUs (AMD EPYC).", "r²SCAN relaxation and search for lower states, in the DFT code (258 atoms): 260 s on 16 vCPUs (AMD EPYC)."]}